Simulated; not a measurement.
{"film": "amorphous In–Ga–Zn oxide (In:Ga:Zn = 1:1:2)", "defect": "an added N₂ molecule", "series": "N₂ molecules in amorphous In–Ga–Zn oxide (In:Ga:Zn = 1:1:2), from site to site", "method": "Plane-wave PAW DFT in our DFT code, at the one k-point (¼, ¼, ¼) and at the film's own fixed lattice. r²SCAN found the structures, with the middle of a smooth cutoff at 330 eV in the searches and then at 540 eV. HSE06, DD-PBE0 and HISS are single points at those structures, at 510 eV. DD-PBE0 has 1/ε∞ = 0.28 of exact exchange, by the film's calculated ε∞, and HISS is a double range-separated hybrid. An even number of electrons was relaxed without spin, and then tested for a lower magnetic state in r²SCAN, but not in the hybrids. \"HSE06, relaxed\" is no single point, but has each structure converged again in HSE06. At each charge DFT relaxed starting structures about the site. Where a first round of those gave a form of the wanted sort, with an even number of electrons, a learned potential proposed more. The lowest form of that sort was taken, which needn't be the lowest in the cell. Where hops were searched, it then settled, step by step, into any lower minimum that it reaches with its charge kept, either over less than 0.2 eV or, if that minimum is no hop away, by a way no higher than its lowest hop. The film wasn't annealed about it. Only whole, neutral N₂ was searched. The first starts lay within about 3.5 Å of the chosen O, and were followed wherever they relaxed to. No dispersion correction was added, which would lower a molecule's energy in the film. Its turning and rattling are treated as harmonic vibrations, which is crude in a wide void. A hop moves the defect by over 1.5 Å, or changes which anions are bonded to each other. It keeps its charge all the way, and in r²SCAN has a barrier back of at least 0.15 eV. Ways on which the charge leaves for a band weren't aimed at, and don't count. A hop may only cross the void that it's in, and leaving that can take several times as much, so the lowest doesn't show how mobile it is. It starts beside its cell's widest void, so the barriers to leaving that are probably higher than those between narrower places. A hop's barrier is r²SCAN's highest saddle over the start, with no zero-point energy or correction for images. Where it has several, those within 0.1 eV of that one were tested too, and some lower ones, as where its prefactor is large. Its rate adds the waiting time over any of them that lengthens the wait by a quarter or more in some method. An untested one may still be the slowest. A rate is along that one way, and counts no time in any minimum but the start. A hop's end may fall further. A single hop may be undone, so these aren't the activation energies of diffusion. Climbing-image nudged elastic bands (NEBs) ran towards the likeliest neighbouring minima. A saddle was sought at each hump, and any that converged was relaxed down both sides, until saddles, or NEBs with no hump, joined the two ends, or a few rounds had run. The lowest hops found are given, with each sort of end in turn. Rates are from harmonic transition-state theory with quantum modes and no thermal expansion, times Skodje and Truhlar's tunnelling factor for a parabolic barrier. A prefactor is one saddle's rate divided by exp(−barrier/kT), so it includes the zero-point energy, which the barrier leaves out. Every method's rate has r²SCAN's prefactor, in which any other mode within 15 cm⁻¹ of zero counts as 15. The modes are the whole cell's, at the lower cutoff. Structures and charges are r²SCAN's. A way that was still unjoined after a few rounds of NEBs was dropped, unless those put it under every joined hop, in which case more were run. In, Ga and Zn count as bonded to O, F or N within 2.65, 2.35 and 2.5 Å, and to Cl within 0.35 more. Two anions are bonded within 2.1 Å, or 2.3 with Cl. A metal's count of O leaves out an added O₂. Its bond to O is broken or made if it passes that length by 0.15 Å on both sides.", "film's_making": "The film is modelled by 8 cubic, periodic and stoichiometric cells of 162 atoms, with no surface and no hydrogen of their own. A learned potential cooled each from a melt, at 30 K/ps from 1,900 to 700 K, at no pressure. Most compositions were cooled more slowly, but those like this one then tend to crystallise. r²SCAN relaxed the cells to zero pressure, though a cube keeps a shear stress of about 1 GPa, and aged them: it put a vacancy (neutral, and +2) or a proton at each O, or a hydride beside each metal atom, relaxed, undid that and relaxed again, and kept any form that was over 0.04 eV lower with no O–O or metal–metal bond. A wider search can still find lower ones. A sputtered or ALD film isn't made so, and its structure may differ.", "known_errors": "At 14 sites of seven such defects in two compositions, r²SCAN's search was repeated with about twice the starts and paths. Two, of F and Cl in an O's place, found lower starts and hadn't ended. Of the others' 14 lowest barriers, eight stayed within 0.05 eV, and six fell, by 3 to 23%, so a lower hop is often missed. Converged again in cells four times as large, in r²SCAN at the lower cutoff, 13 barriers moved by 0.06 eV (root mean square; 4% of their mean), and one of them by about 20%. Another, which moves 26 atoms, didn't converge there. At the same structures, 94 r²SCAN barriers, none of them O₂'s, differed in VASP by 0.05 eV (root mean square; 4% of their mean), and the oxide ion's by 9%. Against the RPA at the same structures, 131 barriers of F, Cl, N₂ and the oxide ion differed by 8% in r²SCAN, 4% in HSE06, 5% in DD-PBE0 and 14% in HISS (root mean squares, over their mean of 1.3 eV). These defects' prefactors weren't tested, and nor was the harmonic approximation.", "lab_check": "We know of no measured barrier or rate that is surely this defect's, so these values are unchecked.", "cell": {"atoms": "In18 Ga18 Zn36 O90", "side_Å": 12.61, "film's_density_g/cm³": 5.67}, "site": "cell 3, site 75, an O that was chosen beside its cell's widest void", "charges": [{"charge": "0", "start": {"it_is": "an N₂ molecule", "bonds": ["N–N at 1.093 Å"], "its_anions": [{"atom": "N", "its_metals_(and_how_many_O_each_has)": "none", "Bader_charge_e": -0.04}, {"atom": "N", "its_metals_(and_how_many_O_each_has)": "none", "Bader_charge_e": -0.05}]}, "search": "24 relaxations at neighbouring places, 29 NEBs and 19 saddles, some of which may be the same", "hops": [{"hop": "N₂ moves to another place", "its_move_Å": 4.67, "saddles_on_the_way": 3, "film's_change": {"furthest_move": "N by 5.18 Å", "move_over_0.5_Å": "2 N, 3 In, 4 Zn and 3 O", "bonds_broken": "4 In–O and 6 Zn–O", "bonds_made": "1 In–O and 6 Zn–O"}, "saddle": {"its_unstable_mode_moves_most": "N", "bonds": ["N–N at 1.103 Å"], "its_anions": [{"atom": "N", "its_metals_(and_how_many_O_each_has)": "Zn at 2.22 Å (3 O)", "Bader_charge_e": -0.1}, {"atom": "N", "its_metals_(and_how_many_O_each_has)": "Zn at 2.37 Å (3 O)", "Bader_charge_e": 0.01}], "atoms_within_3.5_Å_of_the_moving_N_xyz": "N 0.00 0.00 0.00; N -0.11 0.87 0.67; O -2.07 0.35 -0.98; Zn 1.94 0.33 1.33; O 1.08 -1.23 2.08; O 2.89 0.36 -0.32; Ga -2.91 0.20 0.67; O 1.18 2.71 -0.58; Ga -1.55 1.98 -1.65; Zn 0.68 -2.85 0.92; O 1.31 -1.00 -2.74; O -2.40 -1.13 1.83; Zn -0.77 -1.28 2.94; O -0.68 -3.25 -0.34; Ga 2.90 -0.81 -1.77", "imaginary_wavenumber_cm⁻¹": 55}, "end": {"it_is": "an N₂ molecule", "bonds": ["N–N at 1.099 Å"], "its_anions": [{"atom": "N", "its_metals_(and_how_many_O_each_has)": "Zn at 2.31 Å (4 O)", "Bader_charge_e": -0.1}, {"atom": "N", "its_metals_(and_how_many_O_each_has)": "Zn at 2.46 Å (4 O)", "Bader_charge_e": -0.03}]}, "end_over_the_start_eV": {"r²SCAN": 0.85, "HSE06": 1.04, "DD-PBE0": 1.09, "HISS": 1.34}, "barrier_eV": {"r²SCAN": 1.93, "HSE06": 2.16, "DD-PBE0": 2.22, "HISS": 2.5, "HSE06, relaxed": 2.17}, "barrier's_range_across_methods": {"eV": 0.57, "percent_of_their_mean": 26}, "zero-point_change_eV": -0.06, "rates": {"100 °C": {"prefactor_THz": 190.0, "log10_of_the_rate_per_second": {"r²SCAN": -11.8, "HSE06": -14.9, "DD-PBE0": -15.7, "HISS": -19.5, "HSE06, relaxed": -15.0}, "range_in_decades": 7.6}, "250 °C": {"prefactor_THz": 140.0, "log10_of_the_rate_per_second": {"r²SCAN": -4.5, "HSE06": -6.7, "DD-PBE0": -7.2, "HISS": -9.9, "HSE06, relaxed": -6.7}, "range_in_decades": 5.5}, "400 °C": {"prefactor_THz": 120.0, "log10_of_the_rate_per_second": {"r²SCAN": -0.4, "HSE06": -2.1, "DD-PBE0": -2.5, "HISS": -4.6, "HSE06, relaxed": -2.1}, "range_in_decades": 4.2}}, "notes": ["At the end, relaxing in HSE06 led to another structure, with a move of 1.4 Å, so that has no value."]}], "barriers_of_the_other_hops_that_were_found,_in_r²SCAN_at_the_lower_cutoff_eV": [3.87, 4.17, 4.29], "notes": ["While its hops were searched, it settled 0.20 eV under the first search's lowest form, in r²SCAN, and they start from there."]}], "note_on_the_runs": "A run of rough relaxations has up to four, with the time of all and the steps of the longest.", "run_times": ["rough r²SCAN relaxations of a search, in our DFT code, 6 runs (164 atoms): 560 to 2,174 s each on 4 vCPUs (AMD EPYC, Intel Xeon).", "rough r²SCAN bands, with their saddles and descents, in our DFT code, 29 runs (164 atoms): 250 to 9,842 s each on 4 vCPUs (AMD EPYC, Intel Xeon).", "r²SCAN saddle search and single point, in our DFT code (164 atoms): 598 s on 8 vCPUs (Intel Xeon).", "single points in HSE06, DD-PBE0, HISS, with the search for lower states, in our DFT code, 2 runs (164 atoms): 38 to 43 s each on one H100.", "HSE06 saddle search and single point, in our DFT code (164 atoms): 38 s on one H100.", "r²SCAN relaxation and single point, in our DFT code (164 atoms): 441 s on 8 vCPUs (Intel Xeon).", "HSE06 relaxation and single point, in our DFT code (164 atoms): 39 s on one H100.", "the whole cell's rough r²SCAN force constants, by finite differences, in our DFT code, 2 runs (164 atoms): 189 to 198 s each on one H100."]}